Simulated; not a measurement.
{"formula": "Ba2Bi2O7", "space_group": "Imma", "property": "elastic stiffness", "method": {"name": "r²SCAN, from the stresses under strains of about 1% with the atoms relaxed, at 0 K", "program": "dft", "known_error": "In our tests of r²SCAN on semiconductors and insulators without moments, the bulk modulus was typically 6% from the measured one (167 crystals), and the shear modulus 4%, mostly too high (57)."}, "notes": ["The constants are the independent ones, in Voigt's notation, with x along a and y in the plane of a and b.", "The first three moduli are a polycrystal's, as Hill's means of Reuss's and Voigt's bounds, and they give the sound speeds and the Debye temperature. The hydrostatic bulk modulus is a single crystal's, in the limit of zero pressure. The minimum conductivity is Cahill's estimate of what vibrations alone would carry in the same solid fully disordered, at high temperature, and isn't the crystal's.", "An elastically stable crystal can still have unstable vibrations.", "The values leave out spin–orbit coupling.", "The remaining notes are on the crystal's structure and ground state.", "The ground state's two gaps alone don't show whether spin–orbit coupling has inverted the bands."], "values": {"bulk_modulus_GPa": 112, "shear_modulus_GPa": 56.7, "young_modulus_GPa": 146, "poisson_ratio": 0.28, "elastically_stable": true, "elastic_constants_GPa": {"C11": 200, "C12": 88.6, "C13": 58.2, "C22": 166, "C23": 78.2, "C33": 190, "C44": 64.8, "C55": 44.7, "C66": 70.9}, "density_g_per_cm3": 7.39, "hydrostatic_bulk_modulus_GPa": 112, "bulk_modulus_bounds_GPa": [112, 112], "shear_modulus_bounds_GPa": [55.3, 58.2], "universal_anisotropy_index": 0.26, "bulk_over_shear_modulus": 1.97, "young_moduli_along_x_y_z_GPa": [151, 111, 152], "linear_compressibilities_along_x_y_z_per_TPa": [2.71, 3.09, 3.16], "longitudinal_sound_speed_km_per_s": 5.03, "transverse_sound_speed_km_per_s": 2.77, "mean_sound_speed_km_per_s": 3.09, "debye_temperature_K": 362, "minimum_lattice_thermal_conductivity_W_per_m_K": 0.91}, "structure": {"cell": {"a": 8.011, "b": 11.038, "c": 8.175}, "sites": [["Ba", "4a", 0, 0, 0], ["Ba", "4c", 0.25, 0.25, 0.25], ["Bi", "4b", 0, 0, 0.5], ["Bi", "4d", 0.25, 0.25, 0.75], ["O", "4e", 0, 0.25, 0.8512], ["O", "8h", 0, 0.0915, 0.2851], ["O", "16j", 0.204, 0.1192, 0.5673]], "relaxed_in": "r²SCAN", "starting_structure": "a guess, made by putting other elements into another crystal's structure, and relaxing or resizing it with learned potentials"}, "ground_state": {"method": "r²SCAN", "program": "dft", "energy_above_hull_meV_per_atom": 0, "magnetic_order": "none"}, "notes_on_the_results": {"notes": ["The remaining notes are on the crystal's structure and ground state.", "At its size, the gap in r²SCAN is typically 20 to 40% too narrow, by our tests, and can be under half the real one."]}, "run_times": {"this_property": ["r²SCAN relaxation in a fixed cell for the elastic constants, 7 runs (22 atoms, 144 k-points): from 12 s (1 step) to 66 s (4 steps) on 16 vCPUs, summing to 3.8 min."]}}